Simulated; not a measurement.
{"property": "segregation of a dopant, solute or vacancy to a planar fault", "host": "AlN", "host_structure": "zinc-blende", "fault": "intrinsic stacking fault on (1 1 1)", "guest": "Fe on a site of Al, neutral", "series": ["Guests on sites of Al at the intrinsic stacking fault on (1 1 1) in zinc-blende AlN"], "definition": "A segregation energy is that of the cell with the guest at a site, less that with it at the reference, 12.9 Å from the fault's middle. A negative one means that the fault binds the guest. The record is for this charge alone, which needn't be the stable one.", "method": "r²SCAN, with plane waves and PAW, in a fixed periodic cell of 264 sites, in which the faults lie 28 Å apart and the guest 10.7 Å from its images. The learned potential PET-MAD, which knows no charge, relaxed 24 starts, with the guest or its neighbours pushed off each site. r²SCAN relaxed every atom, from each ideal site, shaken and without symmetry. The plane waves faded out smoothly about a cutoff of 510 eV, with Gaussian smearing of 0.01 eV, and energies are taken to zero width. The k-mesh was 2×2×1, shifted off Γ. The DFT code's search for lower electronic states ran on each final structure, and included magnetic ones. HSE06 and PBEsol repeated the main sites as single points on r²SCAN's structures, at 480 and 480 eV. The structures were scaled by 1.002 for PBEsol, which brings the pure host to that functional's own volume. There is no spin–orbit coupling, and no vibration or temperature. Neighbours are listed out to 2.31 Å, or to 1.22 times the nearest one's distance if that is more.", "known_errors": "No segregation energy has been checked against a measurement. Wider or longer cells moved ten guests' energies by 0.003 eV (3%) on average, and at most by 0.019. A search with about three times the starts, and harder shakes, changed one of 32 cases drawn at random by over 0.01 eV: an interstitial H, by 0.08. None of those guests had a lone pair.", "segregation_energy_on_the_site_nearest_the_fault's_middle_eV": {"r2SCAN": 0.096, "HSE06": 0.076, "PBEsol": 0.123}, "agreement": "The methods agree on the sign. They span 0.047, or 48% of their mean size.", "lowest_site_near_the_fault": {"height_ang": -4.72, "segregation_energy_eV": {"r2SCAN": -0.003, "HSE06": -0.003, "PBEsol": -0.002}}, "sites": [{"height_ang": 0.31, "segregation_energy_eV": {"r2SCAN": 0.096, "HSE06": 0.076, "PBEsol": 0.123}, "r2SCAN": {"without_the_guest": {"stacking": "hexagonal", "neighbours_ang": "4 N at 1.887", "bader_charge_e": 2.5}, "neighbours_ang": "1 N at 1.948, 3 N at 1.956", "move_off_the_site_ang": 0.0, "bader_charge_e": 1.52, "moment_muB": 3.88, "gap_on_a_mesh_that_misses_the_band_edges_eV": 2.33}}, {"height_ang": -2.19, "segregation_energy_eV": {"r2SCAN": 0.034, "HSE06": 0.028, "PBEsol": 0.04}, "r2SCAN": {"without_the_guest": {"stacking": "hexagonal", "neighbours_ang": "1 N at 1.885, 3 N at 1.891", "bader_charge_e": 2.5}, "neighbours_ang": "4 N at 1.954", "move_off_the_site_ang": 0.01, "bader_charge_e": 1.5, "moment_muB": 3.86, "gap_on_a_mesh_that_misses_the_band_edges_eV": 2.34}}, {"height_ang": 2.81, "segregation_energy_eV": {"r2SCAN": 0.061}, "r2SCAN": {"without_the_guest": {"stacking": "cubic", "neighbours_ang": "3 N at 1.888, 1 N at 1.895", "bader_charge_e": 2.5}, "neighbours_ang": "4 N at 1.956", "move_off_the_site_ang": 0.01, "bader_charge_e": 1.52, "moment_muB": 3.87, "gap_on_a_mesh_that_misses_the_band_edges_eV": 2.39}}, {"height_ang": -4.72, "segregation_energy_eV": {"r2SCAN": -0.003, "HSE06": -0.003, "PBEsol": -0.002}, "r2SCAN": {"without_the_guest": {"stacking": "cubic", "neighbours_ang": "4 N at 1.892", "bader_charge_e": 2.49}, "neighbours_ang": "3 N at 1.955, 1 N at 1.961", "move_off_the_site_ang": 0.0, "bader_charge_e": 1.5, "moment_muB": 3.85, "gap_on_a_mesh_that_misses_the_band_edges_eV": 2.35}}, {"height_ang": -12.28, "segregation_energy_eV": {"r2SCAN": 0.0}, "r2SCAN": {"without_the_guest": {"stacking": "cubic", "neighbours_ang": "4 N at 1.892", "bader_charge_e": 2.49}, "neighbours_ang": "3 N at 1.955, 1 N at 1.961", "move_off_the_site_ang": 0.0, "bader_charge_e": 1.5, "moment_muB": 3.85, "gap_on_a_mesh_that_misses_the_band_edges_eV": 2.35}}, {"height_ang": 12.9, "role": "the reference", "stands_at_eV": 0.0, "r2SCAN": {"without_the_guest": {"stacking": "cubic", "neighbours_ang": "4 N at 1.892", "bader_charge_e": 2.49}, "neighbours_ang": "3 N at 1.955, 1 N at 1.961", "move_off_the_site_ang": 0.0, "bader_charge_e": 1.5, "moment_muB": 3.85, "gap_on_a_mesh_that_misses_the_band_edges_eV": 2.35}}], "change_in_the_fault's_energy_for_each_percent_of_those_sites_mJ_per_m2": {"about": "It's an estimate for dilute guests spread at random, with no segregation. One part sums the energies on the 4 atomic planes of Al nearest the fault, and is uncertain by about 0.4, from the reference alone. The other is from the fault's own stress, as each per cent changes the lattice by +0.037%, taken as alike along all axes.", "r2SCAN": 2.9, "its_parts": {"from_the_sites": 3.7, "from_the_lattice": -0.7}}, "relaxation_volume_at_the_reference_from_the_cell's_pressure_r2SCAN_ang3": 2.3, "clean_fault_r2SCAN": {"energy_mJ_per_m2": -166, "expansion_along_the_normal_ang": -0.045, "volume_for_each_site_ang3": 10.42}, "perfect_crystal_r2SCAN": {"space_group": "F-43m (216)", "unstrained_cell_to_which_the_indices_refer": {"a_ang": 4.37, "b_ang": 4.37, "c_ang": 4.37, "alpha": 90.0, "beta": 90.0, "gamma": 90.0}, "bulk_modulus_at_fixed_shape_and_sites_GPa": 210, "unstrained_gap_eV": 3.94}, "structures_r2SCAN": {"about": "The atoms are those nearest the guest, in Å from it, with z along the fault's normal.", "cell_ang": [[9.271, -5.352, 0.0], [0.0, 10.705, 0.0], [0.0, 0.0, 27.71]], "at_a_height_of_0.31_ang": ["Fe 0.000 0.000 0.000", "N 0.000 0.000 1.948", "N -1.600 -0.924 -0.641", "N 0.000 1.848 -0.641", "N 1.600 -0.924 -0.641", "Al -1.550 -0.895 -2.517", "Al 0.000 1.790 -2.517", "Al 1.550 -0.895 -2.517", "Al -1.556 -0.898 2.516", "Al 0.000 1.796 2.516", "Al 1.556 -0.898 2.516", "Al 1.553 2.686 0.002", "Al 3.102 0.002 0.002", "Al -1.549 -2.687 0.002", "Al 1.549 -2.687 0.002", "Al -3.102 0.002 0.002", "Al -1.553 2.686 0.002", "N 0.000 0.000 -3.132"], "at_the_reference": ["Fe 0.000 0.000 0.000", "N 1.596 0.922 -0.650", "N 0.000 -1.843 -0.650", "N -1.596 0.922 -0.650", "N 0.000 0.000 1.961", "Al 1.548 2.688 0.001", "Al 3.102 -0.003 0.001", "Al -1.554 -2.685 0.001", "Al 1.554 -2.685 0.001", "Al -3.102 -0.003 0.001", "Al -1.548 2.688 0.001", "Al -1.554 -0.897 2.532", "Al 1.554 -0.897 2.532", "Al 0.000 1.794 2.532", "Al 1.549 0.894 -2.538", "Al 0.000 -1.789 -2.538", "Al -1.549 0.894 -2.538"]}, "run_times": ["r²SCAN relaxation of the perfect crystal, in the DFT code (2 atoms): 7 s on 8 vCPUs (AMD EPYC).", "r²SCAN relaxation of a fault, with single points of it and of the perfect crystal, in the DFT code (22 atoms): 42 s on 16 vCPUs (AMD EPYC).", "a search of a guest's sites and forms on the learned potential PET-MAD (264 atoms): 202 s on 16 vCPUs (AMD EPYC).", "r²SCAN runs of the wide cell without a guest, in the DFT code, 2 runs (264 atoms): 21 to 93 s each on 16 vCPUs (AMD EPYC, Intel Xeon).", "r²SCAN relaxation and single point of a guest at one site, in the DFT code, 6 runs (264 atoms): 585 to 886 s each on 16 vCPUs (AMD EPYC, Intel Xeon).", "HSE06 single points on r²SCAN's structures, in the DFT code (264 atoms): 101 s on one H100.", "PBEsol search for the perfect crystal's volume, in the DFT code (2 atoms): 5 s on 8 vCPUs (Intel Xeon).", "PBEsol single points on r²SCAN's structures, in the DFT code, 4 runs (264 atoms): 302 to 502 s each on 16 vCPUs (Intel Xeon)."]}